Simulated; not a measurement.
{"material": "R3m InGaZnO₄(11-20) on Pm-3m CsCl(110)", "family": "junctions of semiconductors and insulators", "design": {"substrate": "CsCl", "film": "InGaZnO4", "fit": 1}, "method": "One abrupt interface between two stoichiometric slabs in vacuum, at 0 K, with the film strained to the substrate. Indices are on the axes of each space group's standard setting. Each crystal was relaxed beforehand in r²SCAN+rVV10 in VASP. The learned potential PET-MAD ranked its faces and endings, and with D3 chose the arrangement, and but for magnetic metals and some other magnets set the film's thinning and inner displacements and each slab's far face, which DFT holds as they are. r²SCAN+rVV10 in our DFT code (PAW, 480 eV, dipole correction) relaxed up to 6 Å on each side of the interface, and the same atoms of each slab alone, for up to three pairs of endings. The values are those of the pair with the highest work of separation less the cost of its two cuts, which is the potential's less what the bare slabs gain in DFT. Band edges are those of the unstrained bulk crystals in HSE06, plus any spin–orbit shift from r²SCAN in VASP, lined up by the atoms' potentials in each slab's middle, and followed to the interface along any field there.", "check_against_measurements": {"summary": "The valence offsets were compared with published measurements on 103 pairs, whatever face was measured, and the conduction offsets on 40, many of them derived from measured gaps. They were 0.91 and 0.93 eV off (root mean square). Half of the valence offsets were within 0.38 eV, but 19 missed by over 1 eV, and the worst by 3.9 eV. Sorted afterwards, those with a face that is said to be made neutral by a partly filled plane, or with a warning of a field, did no better than predicting no change, and those with a gap of over 6 eV were about 1.2 eV off. The work and the dipole are unchecked. About a fifth of the library was added after this comparison: most of its magnets, ordered alloys and semimetals, every crystal of over 24 atoms, and those with Pr, Nd or a noble gas.", "properties": {"valence offset": {"bar": "missed, with a mean error in a change of 0.92 eV, against a bar of 0.35 and 1.76 for predicting no change", "least_change_taken_as_resolved": "0.95 eV"}, "conduction offset": {"bar": "missed, with a mean error in a change of 0.70 eV, against a bar of 0.35 and 1.42 for predicting no change", "least_change_taken_as_resolved": "0.95 eV"}}}, "known_limit": "Our DFT code often warns that a k-mesh, which is shifted off Γ, lacks the crystal's symmetry. For 107 bulk crystals with that warning, the HSE06 gaps were within 0.1 eV of VASP's. Its effect on the slabs is untested.", "warnings": ["InGaZnO₄ is a small ordered cell, which stands for a crystal whose mixed atoms are usually disordered. Its gap and band edges may differ from a random one's by a few tenths of an eV.", "Nothing tests how far the two crystals would react in time, or whether this interface could be grown. Other faces, endings or oxygen contents can give very different values."], "substrate": {"formula": "CsCl", "space_group": "Pm-3m", "lattice_lengths_A": [4.092, 4.092, 4.092], "face": "(110)", "cells_in_the_ending": 1, "outer_planes_before_relaxing": "CsCl, CsCl at 2.9 Å", "on_the_relaxed_bare_face": "each element's outermost atom lies at a depth of 0.0 Å for Cs and 0.0 Å for Cl", "hse06_gap_eV": 6.59, "r2scan_rvv10_gap_without_spin_orbit_coupling_eV": 5.82, "spin_orbit_coupling_included": true, "bare_ionisation_energy_eV": 6.47, "bare_electron_affinity_eV": -0.12}, "film": {"formula": "InGaZnO4", "space_group": "R3m", "lattice_lengths_A": [3.31, 3.31, 25.721], "face": "(11-20)", "cells_in_the_ending": 1, "outer_planes_before_relaxing": "InGaZnO₄, InGaZnO₄ at 1.7 Å", "on_the_relaxed_bare_face": "each element's outermost atom lies at a depth of 0.0 Å for O, 0.3 Å for Ga, 0.3 Å for In and 0.4 Å for Zn", "note": "The lattice lengths are the unstrained crystal's, and the bare levels the strained film's.", "hse06_gap_eV": 2.99, "r2scan_rvv10_gap_without_spin_orbit_coupling_eV": 1.71, "spin_orbit_coupling_included": true, "bare_ionisation_energy_eV": 7.11, "bare_electron_affinity_eV": 4.13}, "fit": "3 cells of InGaZnO₄(11-20) on 6 of CsCl(110), with [4-40-1] along [1-10], in 142.1 Å² and 315 atoms; the film is strained by +0.8% and −4.4% in the plane and +1.8% along its normal", "values": {"valence_offset_eV": 0.74, "conduction_offset_eV": -2.86, "work_of_separation_J_per_m2": 0.55, "shortest_distance_across_A": 2.42, "interface_dipole_eV": 1.39, "alignment": "straddling (type I), with the lower conduction edge in InGaZnO₄ and the higher valence edge in InGaZnO₄"}, "standard_errors": {}, "definitions": {"valence_offset_eV": "The film's valence edge less the substrate's.", "conduction_offset_eV": "The film's conduction edge less the substrate's.", "work_of_separation_J_per_m2": "The energy to part the interface into two relaxed slabs, with the film still strained.", "shortest_distance_across_A": "The shortest distance between an atom of the substrate and one of the film.", "interface_dipole_eV": "How far joining raises the film's levels against the substrate's, from where a common vacuum level puts them."}, "search": ["the learned potential PET-MAD, with D3's dispersion, relaxed 32 placings, and has a work of separation of 0.53 J/m² for this one", "CsCl ends, before relaxing and in one cell of its face, in CsCl, CsCl at 2.9 Å", "InGaZnO₄ ends, before relaxing and in one cell of its face, in InGaZnO₄, InGaZnO₄ at 1.7 Å"], "other_endings": [], "bonding": "shortest distance across 2.42 Å (Zn–Cl, the film's atom first); contacts within 1.17 times their covalent radii and 0.7 Å of both atoms' shortest: Zn–Cl 0.7 per nm² at 2.42 Å, Ga–Cl 0.7 per nm² at 2.57 Å, In–Cl 1.4 per nm² at 2.63–2.76 Å, O–Cs 6.3 per nm² at 2.91–3.29 Å, In–Cs 1.4 per nm² at 3.54–3.60 Å, Ga–Cs 1.4 per nm² at 3.57–3.59 Å, Zn–Cs 0.7 per nm² at 3.58 Å", "structure": {"cell_A": [[0.0, 11.575, 0.0], [-12.277, 0.0, 0.0], [0.0, 0.0, 50.4]], "symbols": "Cs Cl Cs Cl Cs Cl Cs Cl Cs Cl Cs Cl Cs Cl Cs Cl Cs Cl Cs Cl Cs Cl Cs Cl Cs Cl Cs Cl Cs Cl Cs Cl Cs Cl Cs Cl Cs Cl Cs Cl Cs Cl Cs Cl Cs Cl Cs Cl Cs Cl Cs Cl Cs Cl Cs Cl Cs Cl Cs Cl Cs Cl Cs Cl Cs Cl Cs Cl Cs Cl Cs Cl Cs Cl Cs Cl Cs Cl Cs Cl Cs Cl Cs Cl Zn In Ga O O O O Zn In Ga O O O O Zn In Ga O O O O Zn In Ga O O O O Zn In Ga O O O O Zn In Ga O O O O Zn In Ga O O O O Zn In Ga O O O O Zn In Ga O O O O Zn In Ga O O O O Zn In Ga O O O O Zn In Ga O O O O Zn In Ga O O O O Zn In Ga O O O O Zn In Ga O O O O Zn In Ga O O O O Zn In Ga O O O O Zn In Ga O O O O Zn In Ga O O O O Zn In Ga O O O O Zn In Ga O O O O Zn In Ga O O O O Zn In Ga O O O O Zn In Ga O O O O Zn In Ga O O O O Zn In Ga O O O O Zn In Ga O O O O Zn In Ga O O O O Zn In Ga O O O O Zn In Ga O O O O Zn In Ga O O O O Zn In Ga O O O O Zn In Ga O O O O", "substrate_atoms": 84, "positions_from_the_learned_potential_A": [[-8.18, 5.79, 6.66], [-6.14, 2.89, 6.68], [-8.18, 2.9, 9.54], [-6.14, 5.79, 9.52], [-8.18, 0.0, 12.45], [-6.14, 2.89, 12.45], [-8.18, 2.89, 15.35], [-6.14, 0.0, 15.35], [-8.18, 0.0, 18.24], [-6.14, 2.89, 18.24], [-8.22, 2.8, 21.12], [-6.15, 11.51, 21.05], [-8.26, 11.53, 24.04], [-6.26, 2.88, 23.8], [-8.18, 11.57, 6.66], [-6.14, 8.68, 6.68], [-8.18, 8.69, 9.54], [-6.14, 0.0, 9.52], [-8.18, 5.79, 12.45], [-6.14, 8.68, 12.45], [-8.18, 8.68, 15.35], [-6.14, 5.79, 15.35], [-8.18, 5.79, 18.24], [-6.14, 8.68, 18.24], [-8.2, 8.73, 21.2], [-6.15, 5.9, 21.15], [-8.18, 5.69, 23.92], [-6.12, 8.95, 24.23], [-4.09, 5.79, 6.66], [-2.05, 2.89, 6.68], [-4.08, 2.9, 9.54], [-2.05, 5.79, 9.52], [-4.09, 0.0, 12.45], [-2.05, 2.89, 12.45], [-4.09, 2.89, 15.35], [-2.05, 0.0, 15.35], [-4.09, 0.0, 18.24], [-2.05, 2.89, 18.24], [-4.13, 2.98, 21.13], [-2.04, 11.53, 21.06], [-4.08, 0.19, 23.88], [-2.1, 2.9, 23.82], [-4.09, 11.57, 6.66], [-2.05, 8.68, 6.68], [-4.08, 8.69, 9.54], [-2.05, 0.0, 9.52], [-4.09, 5.79, 12.45], [-2.05, 8.68, 12.45], [-4.09, 8.68, 15.35], [-2.05, 5.79, 15.35], [-4.09, 5.79, 18.24], [-2.05, 8.68, 18.24], [-4.06, 8.68, 21.21], [-2.04, 5.83, 21.18], [-4.3, 5.81, 24.38], [-2.0, 8.75, 24.16], [-12.27, 5.79, 6.66], [-10.23, 2.89, 6.68], [-12.27, 2.9, 9.54], [-10.23, 5.79, 9.52], [0.0, 0.0, 12.45], [-10.23, 2.89, 12.45], [0.0, 2.89, 15.35], [-10.23, 0.0, 15.35], [0.0, 0.0, 18.24], [-10.23, 2.89, 18.24], [-0.04, 2.86, 21.15], [-10.28, 11.52, 21.1], [-0.13, 0.02, 24.06], [-10.23, 2.58, 24.12], [-12.27, 11.57, 6.66], [-10.23, 8.68, 6.68], [-12.27, 8.69, 9.54], [-10.23, 0.0, 9.52], [0.0, 5.79, 12.45], [-10.23, 8.68, 12.45], [0.0, 8.68, 15.35], [-10.23, 5.79, 15.35], [0.0, 5.79, 18.24], [-10.23, 8.68, 18.24], [-0.01, 8.65, 21.27], [-10.25, 5.78, 21.19], [-12.19, 5.55, 24.22], [-10.32, 8.74, 24.48], [-2.79, 2.2, 43.36], [-10.15, 1.84, 43.46], [-9.69, 4.89, 43.47], [-8.51, 3.43, 43.58], [-8.7, 6.4, 43.74], [-11.1, 3.7, 43.73], [-1.63, 3.65, 43.59], [-0.69, 11.43, 42.06], [-0.16, 3.5, 41.99], [-11.79, 6.99, 41.93], [-10.42, 5.7, 41.88], [-10.6, 8.55, 42.05], [-8.94, 1.67, 41.7], [-11.78, 1.45, 42.0], [-2.72, 1.76, 40.25], [-10.44, 1.48, 40.23], [-9.79, 5.07, 40.23], [-8.32, 3.86, 40.25], [-8.54, 6.62, 40.3], [-11.04, 3.59, 40.25], [-1.53, 3.29, 40.25], [-0.65, 11.42, 38.57], [-0.15, 3.47, 38.57], [-11.84, 7.0, 38.57], [-10.44, 5.71, 38.57], [-10.58, 8.49, 38.57], [-9.02, 1.7, 38.57], [-11.75, 1.4, 38.57], [-2.7, 1.77, 36.88], [-10.38, 1.54, 36.88], [-9.8, 5.07, 36.89], [-8.39, 3.78, 36.89], [-8.53, 6.56, 36.88], [-11.06, 3.63, 36.88], [-1.52, 3.33, 36.88], [-0.65, 11.42, 35.2], [-0.15, 3.47, 35.2], [-11.84, 7.0, 35.2], [-10.44, 5.71, 35.2], [-10.58, 8.49, 35.2], [-9.02, 1.7, 35.2], [-11.75, 1.4, 35.2], [-2.7, 1.77, 33.51], [-10.38, 1.54, 33.51], [-9.8, 5.07, 33.51], [-8.39, 3.78, 33.51], [-8.53, 6.56, 33.51], [-11.06, 3.63, 33.51], [-1.52, 3.33, 33.51], [-0.65, 11.42, 31.83], [-0.15, 3.47, 31.83], [-11.84, 7.0, 31.83], [-10.44, 5.71, 31.83], [-10.58, 8.49, 31.83], [-9.02, 1.7, 31.83], [-11.75, 1.4, 31.83], [-2.7, 1.71, 30.13], [-10.44, 1.48, 30.15], [-9.78, 5.07, 30.2], [-8.35, 3.84, 30.16], [-8.5, 6.62, 30.11], [-11.03, 3.59, 30.15], [-1.53, 3.27, 30.16], [-0.61, 11.38, 28.27], [-0.16, 3.49, 28.47], [-11.81, 7.06, 28.48], [-10.4, 5.81, 28.61], [-10.62, 8.59, 28.29], [-8.98, 1.66, 28.62], [-11.75, 1.45, 28.32], [-2.75, 2.19, 27.04], [-10.17, 1.92, 26.82], [-9.71, 4.94, 27.09], [-8.52, 3.52, 26.88], [-8.69, 6.42, 26.69], [-11.15, 3.85, 26.76], [-1.62, 3.67, 26.88], [-6.88, 6.06, 43.36], [-1.96, 5.7, 43.46], [-1.51, 8.75, 43.47], [-0.33, 7.29, 43.58], [-0.52, 10.26, 43.74], [-2.91, 7.56, 43.73], [-5.73, 7.51, 43.59], [-4.78, 3.71, 42.06], [-4.25, 7.36, 41.99], [-3.61, 10.85, 41.93], [-2.23, 9.56, 41.88], [-2.42, 0.83, 42.05], [-0.76, 5.53, 41.7], [-3.59, 5.3, 42.0], [-6.82, 5.62, 40.25], [-2.26, 5.34, 40.23], [-1.6, 8.93, 40.23], [-0.13, 7.72, 40.25], [-0.35, 10.48, 40.3], [-2.85, 7.45, 40.25], [-5.62, 7.15, 40.25], [-4.74, 3.7, 38.57], [-4.24, 7.32, 38.57], [-3.66, 10.86, 38.57], [-2.26, 9.57, 38.57], [-2.4, 0.77, 38.57], [-0.83, 5.55, 38.57], [-3.57, 5.26, 38.57], [-6.79, 5.63, 36.88], [-2.2, 5.39, 36.88], [-1.61, 8.93, 36.89], [-0.21, 7.64, 36.89], [-0.35, 10.41, 36.88], [-2.88, 7.48, 36.88], [-5.61, 7.19, 36.88], [-4.74, 3.7, 35.2], [-4.24, 7.32, 35.2], [-3.66, 10.86, 35.2], [-2.26, 9.57, 35.2], [-2.4, 0.77, 35.2], [-0.83, 5.55, 35.2], [-3.57, 5.26, 35.2], [-6.79, 5.63, 33.51], [-2.2, 5.39, 33.51], [-1.61, 8.93, 33.51], [-0.21, 7.64, 33.51], [-0.35, 10.41, 33.51], [-2.88, 7.48, 33.51], [-5.61, 7.19, 33.51], [-4.74, 3.7, 31.83], [-4.24, 7.32, 31.83], [-3.66, 10.86, 31.83], [-2.26, 9.57, 31.83], [-2.4, 0.77, 31.83], [-0.83, 5.55, 31.83], [-3.57, 5.26, 31.83], [-6.79, 5.63, 30.2], [-2.26, 5.34, 30.21], [-1.62, 8.95, 30.13], [-0.13, 7.76, 30.15], [-0.39, 10.5, 30.07], [-2.85, 7.46, 30.15], [-5.62, 7.18, 30.15], [-4.76, 3.67, 28.4], [-4.25, 7.36, 28.45], [-3.58, 10.82, 28.41], [-2.24, 9.5, 28.41], [-2.37, 0.8, 28.32], [-0.72, 5.55, 28.79], [-3.61, 5.27, 28.48], [-6.92, 6.02, 27.27], [-1.96, 5.67, 27.11], [-1.54, 8.72, 26.71], [-0.35, 7.23, 26.8], [-0.45, 10.23, 26.62], [-2.95, 7.45, 26.7], [-5.71, 7.35, 26.87], [-10.97, 9.92, 43.36], [-6.06, 9.55, 43.46], [-5.6, 1.03, 43.47], [-4.42, 11.15, 43.58], [-4.61, 2.54, 43.74], [-7.01, 11.41, 43.73], [-9.82, 11.37, 43.59], [-8.87, 7.57, 42.06], [-8.35, 11.22, 41.99], [-7.7, 3.13, 41.93], [-6.32, 1.84, 41.88], [-6.51, 4.69, 42.05], [-4.85, 9.39, 41.7], [-7.68, 9.16, 42.0], [-10.91, 9.47, 40.25], [-6.35, 9.2, 40.23], [-5.7, 1.21, 40.23], [-4.23, 0.0, 40.25], [-4.45, 2.76, 40.3], [-6.95, 11.31, 40.25], [-9.71, 11.01, 40.25], [-8.84, 7.56, 38.57], [-8.34, 11.18, 38.57], [-7.75, 3.14, 38.57], [-6.35, 1.85, 38.57], [-6.49, 4.63, 38.57], [-4.92, 9.41, 38.57], [-7.66, 9.12, 38.57], [-10.88, 9.49, 36.88], [-6.29, 9.25, 36.88], [-5.7, 1.21, 36.89], [-4.3, 11.5, 36.89], [-4.44, 2.7, 36.88], [-6.97, 11.34, 36.88], [-9.71, 11.05, 36.88], [-8.84, 7.56, 35.2], [-8.34, 11.18, 35.2], [-7.75, 3.14, 35.2], [-6.35, 1.85, 35.2], [-6.49, 4.63, 35.2], [-4.92, 9.41, 35.2], [-7.66, 9.12, 35.2], [-10.88, 9.49, 33.51], [-6.29, 9.25, 33.51], [-5.7, 1.21, 33.51], [-4.3, 11.5, 33.51], [-4.44, 2.7, 33.51], [-6.97, 11.34, 33.51], [-9.71, 11.05, 33.51], [-8.84, 7.56, 31.83], [-8.34, 11.18, 31.83], [-7.75, 3.14, 31.83], [-6.35, 1.85, 31.83], [-6.49, 4.63, 31.83], [-4.92, 9.41, 31.83], [-7.66, 9.12, 31.83], [-10.94, 9.49, 30.13], [-6.34, 9.24, 30.14], [-5.68, 1.18, 30.19], [-4.22, 11.53, 30.11], [-4.43, 2.71, 30.13], [-6.97, 11.31, 30.12], [-9.72, 11.0, 30.12], [-8.91, 7.62, 28.4], [-8.41, 11.2, 28.35], [-7.72, 3.1, 28.51], [-6.32, 1.84, 28.55], [-6.49, 4.63, 28.46], [-4.89, 9.4, 28.6], [-7.68, 9.17, 28.31], [-10.84, 9.72, 26.67], [-6.07, 9.46, 26.81], [-5.6, 1.04, 26.98], [-4.4, 11.18, 26.76], [-4.58, 2.54, 26.69], [-6.99, 11.43, 26.66], [-9.85, 11.41, 26.67]], "relaxed_positions_A": [[-8.18, 5.79, 6.66], [-6.14, 2.89, 6.68], [-8.18, 2.9, 9.54], [-6.14, 5.79, 9.52], [-8.18, 0.0, 12.45], [-6.14, 2.89, 12.45], [-8.18, 2.89, 15.35], [-6.14, 0.0, 15.35], [-8.18, 0.0, 18.24], [-6.14, 2.89, 18.24], [-8.21, 2.81, 21.1], [-6.16, 11.51, 21.06], [-8.25, 11.53, 24.02], [-6.25, 2.86, 23.82], [-8.18, 11.57, 6.66], [-6.14, 8.68, 6.68], [-8.18, 8.69, 9.54], [-6.14, 0.0, 9.52], [-8.18, 5.79, 12.45], [-6.14, 8.68, 12.45], [-8.18, 8.68, 15.35], [-6.14, 5.79, 15.35], [-8.18, 5.79, 18.24], [-6.14, 8.68, 18.24], [-8.21, 8.72, 21.15], [-6.14, 5.89, 21.16], [-8.18, 5.68, 23.91], [-6.14, 8.93, 24.21], [-4.09, 5.79, 6.66], [-2.05, 2.89, 6.68], [-4.08, 2.9, 9.54], [-2.05, 5.79, 9.52], [-4.09, 0.0, 12.45], [-2.05, 2.89, 12.45], [-4.09, 2.89, 15.35], [-2.05, 0.0, 15.35], [-4.09, 0.0, 18.24], [-2.05, 2.89, 18.24], [-4.13, 2.97, 21.12], [-2.04, 11.53, 21.07], [-4.09, 0.14, 23.85], [-2.12, 2.85, 23.86], [-4.09, 11.57, 6.66], [-2.05, 8.68, 6.68], [-4.08, 8.69, 9.54], [-2.05, 0.0, 9.52], [-4.09, 5.79, 12.45], [-2.05, 8.68, 12.45], [-4.09, 8.68, 15.35], [-2.05, 5.79, 15.35], [-4.09, 5.79, 18.24], [-2.05, 8.68, 18.24], [-4.06, 8.67, 21.17], [-2.04, 5.82, 21.22], [-4.29, 5.8, 24.33], [-1.99, 8.76, 24.16], [-12.27, 5.79, 6.66], [-10.23, 2.89, 6.68], [-12.27, 2.9, 9.54], [-10.23, 5.79, 9.52], [0.0, 0.0, 12.45], [-10.23, 2.89, 12.45], [0.0, 2.89, 15.35], [-10.23, 0.0, 15.35], [0.0, 0.0, 18.24], [-10.23, 2.89, 18.24], [-0.04, 2.86, 21.13], [-10.28, 11.52, 21.11], [-0.13, 0.03, 24.06], [-10.22, 2.59, 24.12], [-12.27, 11.57, 6.66], [-10.23, 8.68, 6.68], [-12.27, 8.69, 9.54], [-10.23, 0.0, 9.52], [0.0, 5.79, 12.45], [-10.23, 8.68, 12.45], [0.0, 8.68, 15.35], [-10.23, 5.79, 15.35], [0.0, 5.79, 18.24], [-10.23, 8.68, 18.24], [-0.01, 8.65, 21.24], [-10.25, 5.77, 21.21], [-12.2, 5.54, 24.19], [-10.31, 8.74, 24.51], [-2.78, 2.21, 43.34], [-10.14, 1.85, 43.44], [-9.69, 4.9, 43.45], [-8.51, 3.44, 43.56], [-8.7, 6.41, 43.73], [-11.1, 3.71, 43.71], [-1.63, 3.66, 43.57], [-0.68, 11.44, 42.04], [-0.16, 3.51, 41.97], [-11.79, 7.0, 41.91], [-10.41, 5.71, 41.86], [-10.6, 8.56, 42.03], [-8.94, 1.68, 41.68], [-11.77, 1.45, 41.98], [-2.72, 1.77, 40.23], [-10.44, 1.49, 40.21], [-9.78, 5.08, 40.21], [-8.32, 3.87, 40.23], [-8.54, 6.63, 40.28], [-11.03, 3.6, 40.23], [-1.52, 3.3, 40.23], [-0.65, 11.43, 38.55], [-0.15, 3.47, 38.55], [-11.84, 7.01, 38.55], [-10.44, 5.72, 38.55], [-10.58, 8.49, 38.55], [-9.01, 1.7, 38.55], [-11.75, 1.41, 38.55], [-2.69, 1.78, 36.87], [-10.38, 1.55, 36.87], [-9.79, 5.08, 36.87], [-8.39, 3.79, 36.87], [-8.53, 6.56, 36.87], [-11.06, 3.63, 36.86], [-1.52, 3.34, 36.87], [-0.65, 11.43, 35.18], [-0.15, 3.47, 35.18], [-11.84, 7.01, 35.18], [-10.44, 5.72, 35.18], [-10.58, 8.49, 35.18], [-9.01, 1.7, 35.18], [-11.75, 1.41, 35.18], [-2.69, 1.78, 33.49], [-10.38, 1.55, 33.49], [-9.79, 5.08, 33.5], [-8.39, 3.79, 33.5], [-8.53, 6.56, 33.49], [-11.06, 3.63, 33.49], [-1.52, 3.34, 33.49], [-0.65, 11.43, 31.81], [-0.15, 3.47, 31.81], [-11.84, 7.01, 31.81], [-10.44, 5.72, 31.81], [-10.58, 8.49, 31.81], [-9.01, 1.7, 31.81], [-11.75, 1.41, 31.81], [-2.69, 1.72, 30.1], [-10.44, 1.49, 30.13], [-9.77, 5.08, 30.18], [-8.35, 3.84, 30.15], [-8.5, 6.63, 30.09], [-11.03, 3.6, 30.13], [-1.53, 3.29, 30.15], [-0.6, 11.39, 28.25], [-0.16, 3.49, 28.45], [-11.81, 7.06, 28.46], [-10.41, 5.81, 28.59], [-10.62, 8.6, 28.28], [-8.97, 1.67, 28.6], [-11.74, 1.46, 28.31], [-2.73, 2.18, 26.97], [-10.16, 1.92, 26.8], [-9.71, 4.95, 27.07], [-8.51, 3.54, 26.87], [-8.68, 6.42, 26.68], [-11.14, 3.85, 26.75], [-1.61, 3.67, 26.86], [-6.88, 6.07, 43.34], [-1.96, 5.7, 43.44], [-1.51, 8.75, 43.45], [-0.32, 7.3, 43.56], [-0.51, 10.27, 43.73], [-2.91, 7.57, 43.71], [-5.72, 7.52, 43.57], [-4.78, 3.72, 42.04], [-4.25, 7.37, 41.97], [-3.6, 10.86, 41.91], [-2.23, 9.57, 41.86], [-2.41, 0.84, 42.03], [-0.76, 5.54, 41.68], [-3.59, 5.31, 41.98], [-6.81, 5.62, 40.23], [-2.26, 5.35, 40.21], [-1.6, 8.93, 40.21], [-0.13, 7.73, 40.23], [-0.35, 10.49, 40.28], [-2.85, 7.46, 40.23], [-5.62, 7.16, 40.23], [-4.74, 3.71, 38.55], [-4.24, 7.33, 38.55], [-3.65, 10.87, 38.55], [-2.25, 9.58, 38.55], [-2.39, 0.78, 38.55], [-0.83, 5.56, 38.55], [-3.56, 5.27, 38.55], [-6.79, 5.64, 36.87], [-2.19, 5.4, 36.87], [-1.61, 8.94, 36.87], [-0.2, 7.65, 36.87], [-0.35, 10.42, 36.87], [-2.87, 7.49, 36.86], [-5.61, 7.2, 36.87], [-4.74, 3.71, 35.18], [-4.24, 7.33, 35.18], [-3.65, 10.87, 35.18], [-2.25, 9.58, 35.18], [-2.39, 0.78, 35.18], [-0.83, 5.56, 35.18], [-3.56, 5.27, 35.18], [-6.79, 5.64, 33.49], [-2.19, 5.4, 33.49], [-1.61, 8.94, 33.5], [-0.2, 7.65, 33.5], [-0.35, 10.42, 33.49], [-2.87, 7.49, 33.49], [-5.61, 7.2, 33.49], [-4.74, 3.71, 31.81], [-4.24, 7.33, 31.81], [-3.65, 10.87, 31.81], [-2.25, 9.58, 31.81], [-2.39, 0.78, 31.81], [-0.83, 5.56, 31.81], [-3.56, 5.27, 31.81], [-6.78, 5.65, 30.18], [-2.25, 5.34, 30.19], [-1.62, 8.96, 30.1], [-0.13, 7.77, 30.14], [-0.39, 10.51, 30.05], [-2.85, 7.47, 30.13], [-5.62, 7.2, 30.14], [-4.73, 3.67, 28.38], [-4.24, 7.37, 28.43], [-3.58, 10.83, 28.38], [-2.24, 9.5, 28.39], [-2.36, 0.8, 28.29], [-0.73, 5.56, 28.76], [-3.6, 5.28, 28.46], [-6.91, 6.01, 27.24], [-1.97, 5.67, 27.08], [-1.53, 8.73, 26.68], [-0.34, 7.25, 26.78], [-0.44, 10.24, 26.61], [-2.95, 7.46, 26.69], [-5.71, 7.36, 26.86], [-10.97, 9.93, 43.34], [-6.05, 9.56, 43.44], [-5.6, 1.04, 43.45], [-4.42, 11.16, 43.56], [-4.6, 2.55, 43.73], [-7.0, 11.42, 43.71], [-9.82, 11.38, 43.57], [-8.87, 7.58, 42.04], [-8.34, 11.22, 41.97], [-7.7, 3.14, 41.91], [-6.32, 1.85, 41.86], [-6.51, 4.7, 42.03], [-4.85, 9.4, 41.68], [-7.68, 9.17, 41.98], [-10.91, 9.48, 40.23], [-6.35, 9.21, 40.21], [-5.69, 1.22, 40.21], [-4.22, 0.01, 40.23], [-4.44, 2.77, 40.28], [-6.94, 11.32, 40.23], [-9.71, 11.01, 40.23], [-8.83, 7.57, 38.55], [-8.33, 11.19, 38.55], [-7.75, 3.15, 38.55], [-6.34, 1.86, 38.55], [-6.48, 4.64, 38.55], [-4.92, 9.42, 38.55], [-7.66, 9.13, 38.55], [-10.88, 9.5, 36.87], [-6.29, 9.26, 36.87], [-5.7, 1.22, 36.87], [-4.3, 11.51, 36.87], [-4.44, 2.71, 36.87], [-6.97, 11.35, 36.86], [-9.7, 11.06, 36.87], [-8.83, 7.57, 35.18], [-8.33, 11.19, 35.18], [-7.75, 3.15, 35.18], [-6.34, 1.86, 35.18], [-6.48, 4.64, 35.18], [-4.92, 9.42, 35.18], [-7.66, 9.13, 35.18], [-10.88, 9.5, 33.49], [-6.29, 9.26, 33.49], [-5.7, 1.22, 33.5], [-4.3, 11.51, 33.5], [-4.44, 2.71, 33.49], [-6.97, 11.35, 33.49], [-9.7, 11.06, 33.49], [-8.83, 7.57, 31.81], [-8.33, 11.19, 31.81], [-7.75, 3.15, 31.81], [-6.34, 1.86, 31.81], [-6.48, 4.64, 31.81], [-4.92, 9.42, 31.81], [-7.66, 9.13, 31.81], [-10.93, 9.5, 30.11], [-6.35, 9.24, 30.12], [-5.68, 1.18, 30.16], [-4.21, 11.54, 30.09], [-4.42, 2.72, 30.12], [-6.96, 11.32, 30.11], [-9.71, 11.02, 30.11], [-8.89, 7.63, 28.37], [-8.4, 11.21, 28.33], [-7.71, 3.11, 28.49], [-6.32, 1.83, 28.53], [-6.47, 4.62, 28.45], [-4.9, 9.41, 28.57], [-7.68, 9.18, 28.3], [-10.83, 9.72, 26.65], [-6.08, 9.46, 26.79], [-5.6, 1.05, 26.96], [-4.38, 11.2, 26.74], [-4.57, 2.55, 26.69], [-6.98, 11.43, 26.65], [-9.84, 11.41, 26.67]], "largest_force_eV_per_A": 0.034}, "run_times": ["structure search with the learned potential PET-MAD and D3 (315 atoms): 900 s on 16 vCPUs (AMD EPYC).", "r²SCAN+rVV10 potentials and edges of a bulk crystal in our DFT code, 2 runs (2 to 7 atoms): 5 to 7 s each on 16 vCPUs (AMD EPYC).", "HSE06 band edges of a bulk crystal in our DFT code, 2 runs (2 to 7 atoms): 5 to 10 s each on 16 vCPUs (AMD EPYC).", "r²SCAN+rVV10 relaxation of a slab in our DFT code, 3 runs (84 to 315 atoms): 72 to 1,058 s each on 16 vCPUs (AMD EPYC).", "r²SCAN+rVV10 single point of a slab in our DFT code, 3 runs (84 to 315 atoms): 33 to 289 s each on 16 vCPUs (AMD EPYC, Intel Xeon)."]}